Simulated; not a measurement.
{"material": "amorphous Si₉₂Mg₈ oxide", "family": "silicate, aluminate and oxynitride glasses", "design": {"Al": 0, "Mg": 8, "Sr": 0, "La": 0, "Y": 0, "Sc": 0, "Ta": 0, "Ti": 0, "nitrogen": 0}, "nominal_atomic_percent": {"Si": 31.51, "Mg": 2.74, "O": 65.75}, "method": "One small cell of this glass, which a learned potential quenched from the melt. r²SCAN in the DFT code relaxed the atoms without spin, in a cell whose volume the potential had set, and HSE06 was run on the result. A gap lies between a cell's highest filled and lowest empty levels at Γ, so tail and defect states count. The formation energy is from the elements' crystals and O₂ and N₂ molecules, with no correction. The quench is many orders of magnitude faster than any real melt's, and the glass has no hydrogen or pores, so a deposited film may be denser or lighter. This composition may crystallise or unmix when it is really melted.", "check_against_measurements": "None of these values has been checked against measurements.", "atoms_in_the_cell": {"Mg": 2, "O": 52, "Si": 25}, "shows_crystalline_order": false, "formation_energy_ev_per_atom": -2.884, "r2scan_gap_ev": 4.841, "hse06_gap_ev": 5.929, "relaxation": {"converged": true, "steps": 7, "energy_change_ev": -0.078, "largest_force_left_ev_per_angstrom": 0.042}, "structure_from_the_learned_potential": {"cubic_cell_side_angstrom": 10.559, "positions_angstrom": {"Mg": [[0.852, 5.504, 0.347], [8.57, 0.658, 4.382]], "O": [[7.42, 4.709, 8.79], [3.514, 8.905, 9.529], [7.892, 7.474, 10.012], [4.135, 8.094, 6.782], [1.556, 0.639, 4.379], [5.269, 5.993, 8.059], [0.646, 1.751, 6.56], [7.239, 1.772, 9.56], [7.802, 5.837, 1.426], [5.618, 5.519, 0.101], [4.238, 1.683, 3.345], [3.207, 2.006, 5.803], [3.582, 6.649, 3.464], [9.437, 0.968, 8.282], [7.707, 8.984, 1.632], [8.536, 6.898, 4.898], [3.935, 4.075, 4.346], [10.098, 7.165, 1.045], [5.769, 10.267, 2.689], [8.385, 9.569, 5.266], [9.75, 3.458, 8.084], [8.521, 2.095, 6.097], [9.944, 1.325, 3.096], [5.681, 5.244, 2.853], [1.758, 7.987, 7.86], [7.462, 2.122, 3.796], [5.914, 9.315, 10.247], [1.534, 8.045, 2.491], [1.151, 8.786, 10.405], [2.211, 6.466, 10.024], [6.736, 7.782, 6.615], [5.704, 2.528, 5.608], [1.234, 5.908, 4.07], [1.258, 3.207, 3.842], [2.078, 8.118, 5.13], [5.153, 6.058, 5.442], [8.403, 9.94, 9.853], [5.23, 3.435, 9.24], [6.521, 8.218, 4.044], [9.197, 5.675, 7.038], [1.318, 1.372, 1.747], [5.643, 7.563, 1.736], [9.507, 1.471, 0.356], [0.265, 4.668, 1.923], [5.538, 1.958, 1.007], [4.716, 0.831, 9.33], [7.452, 4.438, 5.501], [10.245, 9.77, 1.648], [9.756, 4.588, 4.526], [2.399, 10.203, 6.658], [3.893, 10.539, 1.081], [9.599, 5.47, 9.806]], "Si": [[7.605, 8.193, 5.269], [5.318, 6.986, 6.749], [7.423, 8.927, 0.017], [9.757, 2.092, 7.198], [4.596, 5.514, 4.042], [8.755, 5.421, 5.466], [0.46, 4.612, 3.492], [2.102, 7.217, 3.786], [4.855, 0.896, 2.066], [6.37, 8.776, 2.563], [1.016, 1.719, 3.332], [1.959, 1.002, 5.923], [4.45, 10.012, 10.182], [8.613, 0.944, 9.649], [5.668, 2.024, 9.918], [0.535, 8.46, 1.285], [6.165, 6.023, 1.529], [7.263, 2.849, 5.183], [4.312, 2.553, 4.748], [2.596, 8.586, 6.6], [5.854, 4.948, 9.159], [8.961, 4.833, 8.389], [8.802, 6.468, 0.333], [10.339, 0.801, 1.542], [2.191, 7.949, 9.446]]}}, "structure_relaxed_by_dft": {"cubic_cell_side_angstrom": 10.559, "positions_angstrom": {"Mg": [[0.871, 5.468, 0.325], [8.497, 0.681, 4.354]], "O": [[7.42, 4.705, 8.781], [3.568, 8.874, 9.539], [7.867, 7.478, 10.003], [4.136, 8.075, 6.769], [1.553, 0.654, 4.376], [5.259, 5.969, 8.046], [0.636, 1.737, 6.568], [7.224, 1.732, 9.589], [7.809, 5.846, 1.417], [5.614, 5.518, 0.085], [4.268, 1.639, 3.388], [3.2, 2.034, 5.815], [3.558, 6.63, 3.451], [9.423, 0.954, 8.271], [7.727, 8.952, 1.64], [8.548, 6.92, 4.897], [3.942, 4.056, 4.291], [10.104, 7.177, 0.999], [5.837, 10.269, 2.695], [8.328, 9.591, 5.252], [9.747, 3.448, 8.103], [8.531, 2.114, 6.081], [9.929, 1.305, 3.09], [5.691, 5.258, 2.839], [1.781, 8.016, 7.875], [7.441, 2.187, 3.797], [5.948, 9.392, 10.286], [1.519, 8.009, 2.496], [1.208, 8.822, 10.423], [2.207, 6.466, 10.016], [6.728, 7.753, 6.597], [5.705, 2.558, 5.632], [1.207, 5.903, 4.109], [1.209, 3.217, 3.872], [2.076, 8.115, 5.137], [5.131, 6.029, 5.431], [8.458, 9.92, 9.878], [5.234, 3.423, 9.254], [6.508, 8.17, 4.025], [9.22, 5.676, 7.029], [1.305, 1.418, 1.757], [5.648, 7.573, 1.689], [9.527, 1.47, 0.343], [0.291, 4.663, 1.92], [5.529, 1.944, 1.025], [4.675, 0.841, 9.354], [7.443, 4.464, 5.539], [10.278, 9.774, 1.661], [9.698, 4.585, 4.479], [2.429, 10.213, 6.642], [3.906, 10.508, 1.12], [9.6, 5.484, 9.793]], "Si": [[7.589, 8.199, 5.258], [5.315, 6.959, 6.733], [7.442, 8.936, 0.027], [9.741, 2.092, 7.195], [4.588, 5.508, 4.015], [8.749, 5.438, 5.465], [0.433, 4.628, 3.492], [2.085, 7.202, 3.802], [4.875, 0.875, 2.09], [6.38, 8.754, 2.554], [0.987, 1.74, 3.34], [1.96, 1.013, 5.916], [4.451, 10.017, 10.207], [8.618, 0.928, 9.652], [5.652, 2.01, 9.941], [0.549, 8.453, 1.28], [6.167, 6.032, 1.509], [7.256, 2.885, 5.189], [4.324, 2.555, 4.767], [2.605, 8.591, 6.599], [5.85, 4.935, 9.149], [8.966, 4.837, 8.378], [8.798, 6.487, 0.318], [10.348, 0.809, 1.543], [2.216, 7.95, 9.457]]}}, "run_times": ["a learned potential's quench at 7 K/ps in LAMMPS, 4 melts to a run, 4 runs (400 atoms): 4,184 to 5,241 s each on 4 vCPUs (AMD EPYC).", "a learned potential's quench of 6 small cells in LAMMPS (79 atoms): 211 s on 4 vCPUs (AMD EPYC).", "r²SCAN relaxation, 6 runs (79 to 81 atoms): 16 to 62 s each on 16 vCPUs (AMD EPYC).", "r²SCAN single point, 6 runs (79 to 81 atoms): 5 to 10 s each on 16 vCPUs (AMD EPYC, Intel Xeon).", "HSE06 single point, 6 runs (79 to 81 atoms): 14 to 28 s each on 16 vCPUs (AMD EPYC)."]}